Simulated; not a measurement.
{"formula": "Na2PbTeO6", "space_group": "Pnn2", "property": "band gap", "method": {"name": "HSE06, without phonons or spin–orbit coupling, but for the values that name the coupling", "program": "dft", "known_error": "In our tests on 150 semiconductors to which it gave 1 to 4 eV, HSE06 missed the measured gap by 0.3 eV on average, and was up to about 1 eV too narrow in ionic ones."}, "notes": ["The change that spin–orbit coupling makes to the gap is from HSE06 made self-consistent with it."], "structure": {"cell": {"a": 5.479, "b": 5.527, "c": 8.688}, "sites": [["Na", "2a", 0, 0, 0], ["Na", "2b", 0, 0.5, 0.1341], ["Pb", "2a", 0, 0, 0.4166], ["Te", "2b", 0, 0.5, 0.7197], ["O", "4c", 0.1435, 0.2796, 0.5706], ["O", "4c", 0.1591, 0.3163, 0.8854], ["O", "4c", 0.2058, 0.1872, 0.2263]], "relaxed_in": "r²SCAN", "starting_structure": "a guess, made by putting other elements into another crystal's structure, and relaxing or resizing it with learned potentials"}, "values": {"band_gap_eV": 2.63, "gap_type": "direct", "valence_top_at": "Γ", "conduction_bottom_at": "Γ", "least_direct_gap_eV": 2.63, "band_gap_with_spin_orbit_eV": 2.64, "least_direct_gap_with_spin_orbit_eV": 2.64}, "ground_state": {"method": "r²SCAN", "program": "dft", "energy_above_hull_meV_per_atom": 0, "band_gap_eV": 1.63, "band_gap_with_spin_orbit_eV": 1.65, "magnetic_order": "none"}, "run_times": {"this_property": ["HSE06 single point with band energies (20 atoms, 54 k-points, bands at 7 k-points): 94 s on 16 vCPUs (Intel Xeon).", "HSE06 single point (20 atoms, 18 k-points): 12 s on 16 vCPUs (Intel Xeon).", "HSE06+SOC single point (20 atoms, 18 k-points): 2.6 min on 16 vCPUs (Intel Xeon).", "Together these used 70 vCPU-minutes."]}}